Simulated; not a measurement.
{"series": "Adsorption of the compounds MF6 on amorphous InGaZnO₄ with 6.9 OH per nm²", "what_changes": "the central atom M", "about": "These values are gathered from the members' own records, and the series may have further members that aren't given here. A pair of members is compared in the methods that have both. The methods disagree on it if two put it in opposite orders, each by more than any stated margin, and it's otherwise too close to tell if one is within that margin. Signs are counted likewise. A percentage is null where the mean size is within the margin. Agreement between methods doesn't show that they're right.", "quantities": [{"quantity": "adsorption energy, in eV", "methods_and_checks": ["Plane-wave PAW DFT, with one adsorbate in a periodic slab's cell. A learned potential proposed the poses, r²SCAN+rVV10 relaxed the best, and the other functionals took its lowest structure, which they relaxed again on metals and left as it was elsewhere, so another form may be lower in them. Each value is for the lowest structure found in which the adsorbate stays whole, counted from the clean slab and the free adsorbate, and is negative for binding. A member that reacted in every start, or in effect in its lowest structure, is missing. Reactions weren't searched for and no barrier was calculated, so a member with no remark on a lower product may be only metastable too. Members can also differ in their cell, as each one's coverage shows, and unlike surfaces in their slab's thickness and in how fully they're ended."], "members": [{"member": "SF6", "note": "0.9 per nm²; no bond to the surface; counted from a metastable form of the clean slab; its class is unchecked against measurements", "r²SCAN+rVV10": -0.41, "rev-vdW-DF2": -0.27, "RPBE-D3": -0.28, "HSE06-D3": -0.35, "ωB97M-V": -0.39}, {"member": "MoF6", "note": "0.9 per nm²; Mo bonded to the surface's O at 1.75 Å, hydrogen-bonded, with 1 In–O, 1 Zn–O and 1 O–H bonds of the slab opened; counted from a metastable form of the clean slab; the search also met a lower product of a reaction, at -2.56 eV in r²SCAN+rVV10; its class is unchecked against measurements", "r²SCAN+rVV10": -2.34, "rev-vdW-DF2": -1.78, "RPBE-D3": -1.56, "HSE06-D3": -2.18, "ωB97M-V": -2.29}, {"member": "WF6", "note": "0.9 per nm²; W bonded to the surface's O at 1.78 Å, hydrogen-bonded, with 1 In–O, 1 Zn–O and 1 O–H bonds of the slab opened; counted from a metastable form of the clean slab; its class is unchecked against measurements", "r²SCAN+rVV10": -2.2, "rev-vdW-DF2": -1.66, "RPBE-D3": -1.35, "HSE06-D3": -2.08, "ωB97M-V": -2.16}], "agreement": {"margin": 0.05, "all methods": {"on_each_member's_sign": {"agree": 3, "disagree": 0}, "on_each_pair's_order": {"agree": 3, "disagree": 0}}, "rev-vdW-DF2 against r²SCAN+rVV10": {"on_each_member's_sign": {"agree": 3, "disagree": 0}, "on_each_pair's_order": {"agree": 3, "disagree": 0}, "mean_difference": 0.413, "mean_absolute_difference_as_percent_of_the_mean_size": 25.1, "mean_absolute_difference_in_changes_between_members_as_percent_of_their_mean_size": 21.8}, "RPBE-D3 against r²SCAN+rVV10": {"on_each_member's_sign": {"agree": 3, "disagree": 0}, "on_each_pair's_order": {"agree": 3, "disagree": 0}, "mean_difference": 0.587, "mean_absolute_difference_as_percent_of_the_mean_size": 35.6, "mean_absolute_difference_in_changes_between_members_as_percent_of_their_mean_size": 37.3}, "HSE06-D3 against r²SCAN+rVV10": {"on_each_member's_sign": {"agree": 3, "disagree": 0}, "on_each_pair's_order": {"agree": 3, "disagree": 0}, "mean_difference": 0.113, "mean_absolute_difference_as_percent_of_the_mean_size": 6.9, "mean_absolute_difference_in_changes_between_members_as_percent_of_their_mean_size": 5.2}, "ωB97M-V against r²SCAN+rVV10": {"on_each_member's_sign": {"agree": 3, "disagree": 0}, "on_each_pair's_order": {"agree": 3, "disagree": 0}, "mean_difference": 0.0367, "mean_absolute_difference_as_percent_of_the_mean_size": 2.2, "mean_absolute_difference_in_changes_between_members_as_percent_of_their_mean_size": 1.6}}}]}